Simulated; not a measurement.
{"material": "P-1 Mg₂V₂O₇(01-1) on P6₃/mmc TlInS₂(0001)", "family": "junctions of semiconductors and insulators", "design": {"substrate": "TlInS2", "film": "Mg2V2O7", "fit": 1}, "method": "One abrupt interface between two stoichiometric slabs in vacuum, at 0 K, with the film strained to the substrate. Indices are on the axes of each space group's standard setting. Each crystal was relaxed beforehand in r²SCAN+rVV10 in VASP. The learned potential PET-MAD ranked its faces and endings, and with D3 chose the arrangement, and but for magnetic metals and some other magnets set the film's thinning and inner displacements and each slab's far face, which DFT holds as they are. r²SCAN+rVV10 in our DFT code (PAW, 480 eV, dipole correction) relaxed up to 6 Å on each side of the interface, and the same atoms of each slab alone, for up to three pairs of endings. The values are those of the pair with the highest work of separation less the cost of its two cuts, which is the potential's less what the bare slabs gain in DFT. Band edges are those of the unstrained bulk crystals in HSE06, plus any spin–orbit shift from r²SCAN in VASP, lined up by the atoms' potentials in each slab's middle, and followed to the interface along any field there.", "check_against_measurements": {"summary": "The valence offsets were compared with published measurements on 103 pairs, whatever face was measured, and the conduction offsets on 40, many of them derived from measured gaps. They were 0.91 and 0.93 eV off (root mean square). Half of the valence offsets were within 0.38 eV, but 19 missed by over 1 eV, and the worst by 3.9 eV. Sorted afterwards, those with a face that is said to be made neutral by a partly filled plane, or with a warning of a field, did no better than predicting no change, and those with a gap of over 6 eV were about 1.2 eV off. The work and the dipole are unchecked. About a fifth of the library was added after this comparison: most of its magnets, ordered alloys and semimetals, every crystal of over 24 atoms, and those with Pr, Nd or a noble gas.", "properties": {"valence offset": {"bar": "missed, with a mean error in a change of 0.92 eV, against a bar of 0.35 and 1.76 for predicting no change", "least_change_taken_as_resolved": "0.95 eV"}, "conduction offset": {"bar": "missed, with a mean error in a change of 0.70 eV, against a bar of 0.35 and 1.42 for predicting no change", "least_change_taken_as_resolved": "0.95 eV"}}}, "warnings": ["Spin–orbit coupling may close or invert TlInS₂'s gap, which these edges don't allow for, so they may be out by a few tenths of an eV.", "Nothing tests how far the two crystals would react in time, or whether this interface could be grown. Other faces, endings or oxygen contents can give very different values."], "caution": "Some of these results are doubtful; see the notes after them.", "substrate": {"formula": "TlInS2", "space_group": "P6_3/mmc", "lattice_lengths_A": [3.842, 3.842, 14.867], "face": "(0001)", "cells_in_the_ending": 2, "outer_planes_before_relaxing": "Tl, S₂ at 2.3 Å", "on_the_relaxed_bare_face": "each element's outermost atom lies at a depth of 0.0 Å for Tl, 1.9 Å for S and 3.4 Å for In", "hse06_gap_eV": 0.78, "r2scan_rvv10_gap_without_spin_orbit_coupling_eV": 0.55, "spin_orbit_coupling_included": true, "bare_ionisation_energy_eV": 4.28, "bare_electron_affinity_eV": 3.5}, "film": {"formula": "Mg2V2O7", "space_group": "P-1", "lattice_lengths_A": [4.923, 5.367, 10.513], "face": "(01-1)", "cells_in_the_ending": 1, "outer_planes_before_relaxing": "O, O at 0.5 Å, O at 0.9 Å, MgV at 1.2 Å (the cut goes through a plane of O₂, and leaves it partly filled, with O)", "on_the_relaxed_bare_face": "each element's outermost atom lies at a depth of 0.0 Å for O, 1.3 Å for V and 1.8 Å for Mg", "note": "The lattice lengths are the unstrained crystal's, and the bare levels the strained film's.", "hse06_gap_eV": 4.22, "r2scan_rvv10_gap_without_spin_orbit_coupling_eV": 3.02, "spin_orbit_coupling_included": false, "bare_ionisation_energy_eV": 9.24, "bare_electron_affinity_eV": 5.01}, "fit": "2 cells of Mg₂V₂O₇(01-1) on 8 of TlInS₂(0001), with [100] along [41-50], in 102.3 Å² and 272 atoms; the film is strained by +4.1% and −4.1% in the plane and +0.3% along its normal", "values": {"valence_offset_eV": -3.76, "conduction_offset_eV": -0.32, "work_of_separation_J_per_m2": 0.29, "shortest_distance_across_A": 2.77, "interface_dipole_eV": 1.2, "alignment": "staggered (type II), with the lower conduction edge in Mg₂V₂O₇ and the higher valence edge in TlInS₂"}, "standard_errors": {"valence_offset_eV": 0.2, "conduction_offset_eV": 0.2, "interface_dipole_eV": 0.2}, "definitions": {"valence_offset_eV": "The film's valence edge less the substrate's.", "conduction_offset_eV": "The film's conduction edge less the substrate's.", "work_of_separation_J_per_m2": "The energy to part the interface into two relaxed slabs, with the film still strained.", "shortest_distance_across_A": "The shortest distance between an atom of the substrate and one of the film.", "interface_dipole_eV": "How far joining raises the film's levels against the substrate's, from where a common vacuum level puts them.", "standard_errors": "Rough allowances for tied endings, a field in a slab, charge in r²SCAN's bands or a semimetal's gap on the k-mesh. They aren't statistical, and leave out the method's own error."}, "search": ["the learned potential PET-MAD, with D3's dispersion, relaxed 32 placings, and has a work of separation of 0.39 J/m² for this one", "TlInS₂(0001) is made neutral by a partly filled outer plane, and ends, before relaxing and in 2 cells of its face, in Tl, S₂ at 2.3 Å", "Mg₂V₂O₇ ends, before relaxing and in one cell of its face, in O, O at 0.5 Å, O at 0.9 Å, MgV at 1.2 Å (the cut goes through a plane of O₂, and leaves it partly filled, with O)"], "other_endings": [], "bonding": "shortest distance across 2.77 Å (O–Tl, the film's atom first); contacts within 1.17 times their covalent radii and 0.7 Å of both atoms' shortest: none", "structure": {"cell_A": [[-9.605, 3.327, 0.0], [-1.921, -9.982, 0.0], [0.0, 0.0, 60.48]], "symbols": "Tl S S In In S S Tl Tl S S In In S S Tl Tl S S In In S S Tl Tl S S In In S S Tl Tl S S In In S S Tl Tl S S In In S S Tl Tl S S In In S S Tl Tl S S In In S S Tl Tl S S In In S S Tl Tl S S In In S S Tl Tl S S In In S S Tl Tl S S In In S S Tl O O O Mg V Mg O O O V O O V O O O Mg V Mg O O O O O O Mg V Mg O O O V O O V O O O Mg V Mg O O O O O O Mg V Mg O O O V O O V O O O Mg V Mg O O O O O O Mg V Mg O O O V O O V O O O Mg V Mg O O O O O O Mg V Mg O O O V O O V O O O Mg V Mg O O O O O O Mg V Mg O O O V O O V O O O Mg V Mg O O O O O O Mg V Mg O O O V O O V O O O Mg V Mg O O O O O O Mg V Mg O O O V O O V O O O Mg V Mg O O O", "substrate_atoms": 96, "positions_from_the_learned_potential_A": [[-5.73, 1.13, 7.81], [-7.7, -4.44, 9.79], [-7.67, 2.23, 9.75], [-3.86, -6.66, 11.21], [-7.67, -6.64, 11.21], [-5.75, -5.53, 12.65], [-5.79, 1.1, 12.65], [-7.68, -4.44, 14.93], [-7.68, 2.22, 14.93], [-5.76, -5.55, 17.2], [-5.76, 1.11, 17.2], [-3.84, -6.65, 18.64], [-7.68, -6.65, 18.64], [-7.68, -4.44, 20.09], [-7.68, 2.22, 20.09], [-5.76, -5.55, 22.36], [-5.76, 1.11, 22.36], [-7.69, -4.41, 24.51], [-7.69, 2.25, 24.51], [-3.84, -6.69, 26.07], [-7.68, -6.64, 25.98], [-5.78, -5.55, 27.38], [-5.79, 1.14, 27.41], [-7.81, 2.31, 29.41], [-3.81, -2.2, 7.81], [-5.78, -7.77, 9.79], [-5.75, -1.1, 9.75], [-0.02, -0.01, 11.21], [-3.82, 0.01, 11.21], [-3.83, -8.86, 12.65], [-3.86, -2.23, 12.65], [-5.76, -7.76, 14.93], [-5.76, -1.11, 14.93], [-3.84, -8.87, 17.2], [-3.84, -2.22, 17.2], [0.0, 0.0, 18.64], [-3.84, 0.0, 18.64], [-5.76, -7.76, 20.09], [-5.76, -1.11, 20.09], [-3.84, -8.87, 22.36], [-3.84, -2.22, 22.36], [-5.78, -7.77, 24.51], [-5.74, -1.1, 24.56], [-0.05, 0.01, 26.03], [-3.79, 0.02, 26.03], [-3.85, -8.88, 27.41], [-3.84, -2.25, 27.43], [-5.69, -1.06, 29.45], [-9.57, -5.52, 7.81], [-9.62, -1.12, 9.79], [-1.91, -7.75, 9.75], [-5.78, -3.34, 11.21], [-9.59, -3.32, 11.21], [-7.67, -2.21, 12.65], [-9.63, -5.56, 12.65], [-9.61, -1.11, 14.93], [-1.92, -7.76, 14.93], [-7.68, -2.22, 17.2], [-9.61, -5.55, 17.2], [-5.76, -3.33, 18.64], [-9.61, -3.33, 18.64], [-9.61, -1.11, 20.09], [-1.92, -7.76, 20.09], [-7.68, -2.22, 22.36], [-9.61, -5.55, 22.36], [-9.6, -1.08, 24.52], [-1.93, -7.76, 24.5], [-5.74, -3.35, 26.02], [-9.62, -3.3, 25.92], [-7.65, -2.19, 27.39], [-9.6, -5.54, 27.38], [-9.3, -3.42, 29.64], [-1.89, -5.52, 7.81], [-1.94, -1.12, 9.79], [-3.83, -4.43, 9.75], [-7.7, -0.01, 11.21], [-1.9, -3.32, 11.21], [-9.59, 1.12, 12.65], [-1.94, -5.56, 12.65], [-1.92, -1.11, 14.93], [-3.84, -4.44, 14.93], [-9.61, 1.11, 17.2], [-1.92, -5.55, 17.2], [-7.68, -0.0, 18.64], [-1.92, -3.33, 18.64], [-1.92, -1.11, 20.09], [-3.84, -4.44, 20.09], [-9.61, 1.11, 22.36], [-1.92, -5.55, 22.36], [-1.92, -1.16, 24.53], [-3.82, -4.46, 24.54], [-7.68, 0.03, 26.0], [-1.91, -3.36, 26.06], [-9.56, 1.13, 27.41], [-1.86, -5.57, 27.41], [-4.01, -4.65, 29.61], [-10.53, -3.75, 52.67], [-9.73, -6.11, 51.74], [-6.17, -2.28, 51.43], [-9.21, 0.13, 50.84], [-10.12, -4.52, 51.34], [-8.49, -7.05, 50.55], [-7.47, 1.09, 50.54], [-6.71, -6.13, 50.23], [-8.51, -3.76, 50.69], [-7.3, -2.65, 50.23], [-8.23, -1.21, 49.77], [-0.69, -2.57, 49.28], [-6.67, 0.34, 49.15], [-5.52, 1.67, 49.0], [-9.23, -6.05, 48.97], [-6.5, -3.38, 48.89], [-7.44, -5.14, 48.55], [-10.72, -6.14, 48.12], [-9.59, -0.79, 48.1], [-7.57, 0.29, 47.74], [-11.08, -4.66, 47.38], [-8.83, -2.31, 47.17], [-8.65, 2.75, 46.91], [-8.21, -4.81, 46.64], [-9.99, 0.1, 46.32], [-7.94, 1.18, 45.94], [-8.67, -3.35, 45.92], [-7.07, -6.09, 45.52], [-8.16, -7.8, 45.35], [-10.14, -3.35, 45.02], [-7.26, -2.77, 44.93], [-5.98, -1.54, 44.84], [-6.99, -0.1, 44.62], [-9.19, 1.59, 44.31], [-5.41, 1.36, 44.08], [-10.86, -5.72, 44.0], [-7.98, -5.14, 43.91], [-9.95, -0.69, 43.57], [-1.44, -5.73, 43.41], [-9.44, -5.14, 43.01], [-8.26, 0.31, 42.99], [-6.2, 1.39, 42.6], [-9.85, -3.65, 42.3], [-7.52, -1.23, 42.05], [-9.29, -6.19, 41.76], [-6.96, -3.77, 41.52], [-8.69, 1.17, 41.21], [-6.63, 2.25, 40.83], [-7.37, -2.28, 40.81], [-10.57, -3.36, 40.41], [-6.86, -6.73, 40.24], [-8.83, -2.29, 39.91], [-5.95, -1.7, 39.82], [-9.47, 1.2, 39.73], [-5.69, 0.97, 39.51], [-7.89, 2.66, 39.19], [-10.83, -5.89, 38.97], [-9.55, -4.65, 38.89], [-6.67, -4.07, 38.8], [-8.65, 0.37, 38.46], [-9.74, -1.34, 38.29], [-8.14, -4.08, 37.9], [-6.95, 1.38, 37.87], [-2.01, -9.19, 37.49], [-8.6, -2.6, 37.18], [-6.24, -0.16, 36.82], [-8.0, -5.1, 36.62], [-0.91, -4.4, 36.41], [-7.32, 2.28, 36.05], [-7.23, -6.64, 35.76], [-6.09, -1.27, 35.65], [-9.36, -2.29, 35.31], [-10.29, -4.01, 34.83], [-7.58, -1.44, 34.8], [-9.36, 0.89, 34.76], [-8.21, 2.24, 34.65], [-11.32, -6.49, 34.53], [-8.61, -6.2, 34.0], [-9.53, -4.78, 33.51], [-8.28, -3.74, 32.94], [-10.09, -1.32, 33.51], [-7.39, 1.46, 33.25], [-8.32, -0.35, 33.31], [-6.71, -2.92, 32.39], [-7.59, -7.53, 32.97], [-10.66, -5.16, 32.32], [-7.14, -1.32, 32.04], [-6.3, -3.56, 30.96], [-5.72, -5.41, 52.67], [-4.93, -7.78, 51.74], [-1.37, -3.95, 51.43], [-4.41, -1.53, 50.84], [-5.31, -6.18, 51.34], [-3.68, -8.71, 50.55], [-2.67, -0.57, 50.54], [-1.91, -7.79, 50.23], [-3.71, -5.42, 50.69], [-2.49, -4.31, 50.23], [-3.43, -2.88, 49.77], [-5.49, -0.91, 49.28], [-1.87, -1.32, 49.15], [-0.72, 0.01, 49.0], [-4.43, -7.71, 48.97], [-1.7, -5.04, 48.89], [-2.63, -6.8, 48.55], [-5.91, -7.8, 48.12], [-4.78, -2.45, 48.1], [-2.77, -1.37, 47.74], [-6.28, -6.33, 47.38], [-4.02, -3.97, 47.17], [-3.84, 1.09, 46.91], [-3.41, -6.47, 46.64], [-5.19, -1.56, 46.32], [-3.14, -0.49, 45.94], [-3.87, -5.01, 45.92], [-2.27, -7.75, 45.52], [-3.36, -9.46, 45.35], [-5.34, -5.02, 45.02], [-2.45, -4.44, 44.93], [-1.17, -3.2, 44.84], [-2.19, -1.76, 44.62], [-4.39, -0.07, 44.31], [-0.61, -0.3, 44.08], [-6.05, -7.38, 44.0], [-3.18, -6.8, 43.91], [-5.15, -2.36, 43.57], [-6.24, -4.07, 43.41], [-4.64, -6.81, 43.01], [-3.45, -1.35, 42.99], [-1.4, -0.27, 42.6], [-5.05, -5.32, 42.3], [-2.72, -2.89, 42.05], [-4.49, -7.86, 41.76], [-2.16, -5.43, 41.52], [-3.88, -0.49, 41.21], [-1.83, 0.58, 40.83], [-2.57, -3.94, 40.81], [-5.77, -5.02, 40.41], [-2.06, -8.39, 40.24], [-4.03, -3.95, 39.91], [-1.15, -3.37, 39.82], [-4.67, -0.47, 39.73], [-0.89, -0.7, 39.51], [-3.09, 1.0, 39.19], [-6.03, -7.55, 38.97], [-4.75, -6.32, 38.89], [-1.87, -5.73, 38.8], [-3.85, -1.29, 38.46], [-4.94, -3.0, 38.29], [-3.33, -5.74, 37.9], [-2.15, -0.28, 37.87], [-6.82, -7.52, 37.49], [-3.78, -4.27, 37.17], [-1.42, -1.82, 36.86], [-3.17, -6.76, 36.62], [-5.68, -2.73, 36.39], [-2.56, 0.56, 36.04], [-2.39, -8.28, 35.74], [-1.28, -2.92, 35.68], [-4.52, -3.97, 35.29], [-5.54, -5.69, 34.94], [-2.76, -3.03, 34.81], [-4.61, -0.78, 34.68], [-3.42, 0.56, 34.62], [-6.51, -8.15, 34.51], [-3.81, -7.89, 34.03], [-4.74, -6.44, 33.62], [-3.48, -5.33, 33.25], [-5.31, -3.02, 33.44], [-2.6, -0.22, 33.23], [-3.53, -2.03, 33.27], [-1.93, -4.61, 32.51], [-2.8, -9.23, 32.99], [-5.83, -6.73, 32.37], [-2.37, -3.06, 32.03], [-1.65, -5.49, 31.18]], "relaxed_positions_A": [[-5.73, 1.13, 7.81], [-7.7, -4.44, 9.79], [-7.67, 2.23, 9.75], [-3.86, -6.66, 11.21], [-7.67, -6.64, 11.21], [-5.75, -5.53, 12.65], [-5.79, 1.1, 12.65], [-7.68, -4.44, 14.93], [-7.68, 2.22, 14.93], [-5.76, -5.55, 17.2], [-5.76, 1.11, 17.2], [-3.84, -6.65, 18.64], [-7.68, -6.65, 18.64], [-7.68, -4.44, 20.09], [-7.68, 2.22, 20.09], [-5.76, -5.55, 22.36], [-5.76, 1.11, 22.36], [-7.69, -4.41, 24.57], [-7.68, 2.25, 24.57], [-3.84, -6.69, 26.11], [-7.66, -6.63, 26.01], [-5.77, -5.55, 27.43], [-5.77, 1.14, 27.47], [-7.67, 2.28, 29.36], [-3.81, -2.2, 7.81], [-5.78, -7.77, 9.79], [-5.75, -1.1, 9.75], [-0.02, -0.01, 11.21], [-3.82, 0.01, 11.21], [-3.83, -8.86, 12.65], [-3.86, -2.23, 12.65], [-5.76, -7.76, 14.93], [-5.76, -1.11, 14.93], [-3.84, -8.87, 17.2], [-3.84, -2.22, 17.2], [0.0, 0.0, 18.64], [-3.84, 0.0, 18.64], [-5.76, -7.76, 20.09], [-5.76, -1.11, 20.09], [-3.84, -8.87, 22.36], [-3.84, -2.22, 22.36], [-5.77, -7.78, 24.55], [-5.72, -1.1, 24.61], [-0.04, 0.01, 26.09], [-3.77, 0.01, 26.06], [-3.84, -8.88, 27.47], [-3.82, -2.25, 27.49], [-5.74, -1.13, 29.43], [-9.57, -5.52, 7.81], [-9.62, -1.12, 9.79], [-1.91, -7.75, 9.75], [-5.78, -3.34, 11.21], [-9.59, -3.32, 11.21], [-7.67, -2.21, 12.65], [-9.63, -5.56, 12.65], [-9.61, -1.11, 14.93], [-1.92, -7.76, 14.93], [-7.68, -2.22, 17.2], [-9.61, -5.55, 17.2], [-5.76, -3.33, 18.64], [-9.61, -3.33, 18.64], [-9.61, -1.11, 20.09], [-1.92, -7.76, 20.09], [-7.68, -2.22, 22.36], [-9.61, -5.55, 22.36], [-9.59, -1.08, 24.58], [-1.91, -7.77, 24.57], [-5.72, -3.35, 26.05], [-9.61, -3.31, 25.96], [-7.64, -2.2, 27.46], [-9.59, -5.56, 27.47], [-9.43, -3.38, 29.65], [-1.89, -5.52, 7.81], [-1.94, -1.12, 9.79], [-3.83, -4.43, 9.75], [-7.7, -0.01, 11.21], [-1.9, -3.32, 11.21], [-9.59, 1.12, 12.65], [-1.94, -5.56, 12.65], [-1.92, -1.11, 14.93], [-3.84, -4.44, 14.93], [-9.61, 1.11, 17.2], [-1.92, -5.55, 17.2], [-7.68, 0.0, 18.64], [-1.92, -3.33, 18.64], [-1.92, -1.11, 20.09], [-3.84, -4.44, 20.09], [-9.61, 1.11, 22.36], [-1.92, -5.55, 22.36], [-1.9, -1.16, 24.59], [-3.81, -4.46, 24.59], [-7.67, 0.03, 26.03], [-1.89, -3.36, 26.09], [-9.53, 1.13, 27.49], [-1.86, -5.57, 27.48], [-3.94, -4.55, 29.55], [-10.53, -3.75, 52.59], [-9.74, -6.12, 51.66], [-6.18, -2.29, 51.35], [-9.22, 0.13, 50.76], [-10.12, -4.52, 51.26], [-8.49, -7.05, 50.47], [-7.47, 1.09, 50.46], [-6.72, -6.13, 50.15], [-8.52, -3.76, 50.61], [-7.3, -2.65, 50.16], [-8.24, -1.22, 49.69], [-0.69, -2.58, 49.2], [-6.68, 0.34, 49.07], [-5.53, 1.67, 48.92], [-9.24, -6.05, 48.89], [-6.51, -3.38, 48.81], [-7.44, -5.14, 48.47], [-10.72, -6.14, 48.04], [-9.59, -0.79, 48.02], [-7.58, 0.29, 47.66], [-11.09, -4.67, 47.3], [-8.83, -2.31, 47.09], [-8.65, 2.75, 46.83], [-8.22, -4.81, 46.56], [-10.0, 0.1, 46.24], [-7.95, 1.18, 45.86], [-8.68, -3.35, 45.84], [-7.08, -6.09, 45.44], [-8.17, -7.8, 45.27], [-10.14, -3.36, 44.94], [-7.26, -2.78, 44.85], [-5.98, -1.54, 44.76], [-7.0, -0.1, 44.54], [-9.2, 1.59, 44.23], [-5.42, 1.36, 44.0], [-10.86, -5.72, 43.92], [-7.99, -5.14, 43.83], [-9.96, -0.7, 43.49], [-1.45, -5.73, 43.33], [-9.45, -5.15, 42.93], [-8.26, 0.31, 42.91], [-6.21, 1.39, 42.52], [-9.86, -3.65, 42.22], [-7.52, -1.23, 41.98], [-9.3, -6.2, 41.68], [-6.97, -3.77, 41.44], [-8.69, 1.17, 41.13], [-6.64, 2.24, 40.75], [-7.37, -2.28, 40.73], [-10.57, -3.36, 40.33], [-6.87, -6.73, 40.16], [-8.84, -2.29, 39.83], [-5.96, -1.71, 39.74], [-9.48, 1.19, 39.65], [-5.7, 0.96, 39.43], [-7.9, 2.66, 39.11], [-10.84, -5.89, 38.89], [-9.56, -4.65, 38.81], [-6.68, -4.07, 38.72], [-8.66, 0.37, 38.38], [-9.75, -1.34, 38.21], [-8.14, -4.08, 37.82], [-6.96, 1.38, 37.79], [-2.02, -9.19, 37.41], [-8.6, -2.61, 37.1], [-6.23, -0.18, 36.8], [-8.01, -5.11, 36.56], [-0.9, -4.4, 36.34], [-7.32, 2.27, 36.0], [-7.29, -6.68, 35.65], [-6.08, -1.26, 35.59], [-9.37, -2.29, 35.22], [-10.33, -4.01, 34.82], [-7.58, -1.4, 34.76], [-9.39, 0.92, 34.69], [-8.18, 2.26, 34.57], [-11.3, -6.45, 34.4], [-8.63, -6.24, 33.95], [-9.57, -4.8, 33.49], [-8.3, -3.75, 33.01], [-10.12, -1.32, 33.49], [-7.4, 1.44, 33.19], [-8.35, -0.34, 33.25], [-6.74, -2.93, 32.39], [-7.61, -7.54, 32.83], [-10.64, -5.12, 32.24], [-7.19, -1.35, 32.01], [-6.31, -3.6, 30.98], [-5.73, -5.42, 52.59], [-4.94, -7.78, 51.66], [-1.38, -3.95, 51.35], [-4.42, -1.54, 50.76], [-5.32, -6.19, 51.26], [-3.69, -8.71, 50.47], [-2.67, -0.58, 50.46], [-1.92, -7.8, 50.15], [-3.72, -5.42, 50.61], [-2.5, -4.32, 50.16], [-3.44, -2.88, 49.69], [-5.49, -0.91, 49.2], [-1.87, -1.32, 49.07], [-0.72, 0.01, 48.92], [-4.44, -7.72, 48.89], [-1.71, -5.05, 48.81], [-2.64, -6.8, 48.47], [-5.92, -7.81, 48.04], [-4.79, -2.46, 48.02], [-2.77, -1.38, 47.66], [-6.29, -6.33, 47.3], [-4.03, -3.98, 47.09], [-3.85, 1.09, 46.83], [-3.41, -6.48, 46.56], [-5.19, -1.57, 46.24], [-3.14, -0.49, 45.86], [-3.88, -5.01, 45.84], [-2.27, -7.76, 45.44], [-3.37, -9.46, 45.27], [-5.34, -5.02, 44.94], [-2.46, -4.44, 44.85], [-1.18, -3.2, 44.76], [-2.2, -1.77, 44.54], [-4.4, -0.07, 44.23], [-0.62, -0.3, 44.0], [-6.06, -7.39, 43.92], [-3.18, -6.81, 43.83], [-5.16, -2.36, 43.49], [-6.25, -4.07, 43.33], [-4.64, -6.81, 42.93], [-3.46, -1.35, 42.91], [-1.4, -0.28, 42.52], [-5.05, -5.32, 42.22], [-2.72, -2.9, 41.98], [-4.5, -7.86, 41.68], [-2.16, -5.44, 41.44], [-3.89, -0.5, 41.13], [-1.84, 0.58, 40.75], [-2.57, -3.95, 40.73], [-5.77, -5.02, 40.33], [-2.06, -8.4, 40.16], [-4.04, -3.95, 39.83], [-1.15, -3.37, 39.74], [-4.68, -0.47, 39.65], [-0.89, -0.7, 39.43], [-3.09, 1.0, 39.11], [-6.04, -7.55, 38.89], [-4.75, -6.32, 38.81], [-1.88, -5.74, 38.72], [-3.85, -1.29, 38.38], [-4.94, -3.0, 38.21], [-3.34, -5.74, 37.82], [-2.15, -0.28, 37.79], [-6.82, -7.53, 37.41], [-3.78, -4.27, 37.1], [-1.4, -1.84, 36.84], [-3.18, -6.78, 36.56], [-5.66, -2.73, 36.32], [-2.54, 0.57, 35.99], [-2.44, -8.32, 35.63], [-1.26, -2.91, 35.62], [-4.52, -3.97, 35.18], [-5.59, -5.69, 34.96], [-2.76, -2.98, 34.77], [-4.62, -0.73, 34.63], [-3.38, 0.59, 34.55], [-6.47, -8.09, 34.37], [-3.82, -7.91, 33.96], [-4.81, -6.45, 33.64], [-3.53, -5.3, 33.39], [-5.33, -2.99, 33.45], [-2.6, -0.22, 33.15], [-3.56, -2.0, 33.21], [-2.0, -4.64, 32.54], [-2.81, -9.22, 32.85], [-5.84, -6.64, 32.33], [-2.43, -3.1, 32.0], [-1.79, -5.57, 31.24]], "largest_force_eV_per_A": 0.06}, "notes_on_the_results": {"warnings": ["The slab of TlInS₂ carries a field, by which its levels are put 0.16 eV higher at the interface than in its middle. The values are less sure for that.", "TlInS₂'s bare levels, and so the dipole, are those of its partly filled plane, and may be far from a real surface's. So may the line-up, where the crystals hardly bond.", "Mg₂V₂O₇'s bare levels, and so the dipole, are those of its partly filled plane, and may be far from a real surface's. So may the line-up, where the crystals hardly bond.", "In r²SCAN's narrower gaps the two crystals' bands overlap, so charge that passes between them may make the offsets too small.", "The joined cell has rearranged, moving an atom of Tl in TlInS₂ by 2.3 Å, and another search could end elsewhere.", "Alone, the slab of TlInS₂ has rearranged, moving an atom of Tl by 2.3 Å, much as in the joined cell. Its bare levels are that slab's, and the work is measured against it."]}, "run_times": ["structure search with the learned potential PET-MAD and D3 (272 atoms): 963 s on 16 vCPUs (AMD EPYC).", "r²SCAN+rVV10 potentials and edges of a bulk crystal in our DFT code, 2 runs (8 to 22 atoms): 5 to 8 s each on 16 vCPUs (AMD EPYC).", "HSE06 band edges of a bulk crystal in our DFT code, 2 runs (8 to 22 atoms): 12 to 21 s each on 16 vCPUs (AMD EPYC, Intel Xeon).", "r²SCAN+rVV10 relaxation of a slab in our DFT code, 3 runs (96 to 272 atoms): 161 to 973 s each on 16 vCPUs (Intel Xeon).", "r²SCAN+rVV10 single point of a slab in our DFT code, 3 runs (96 to 272 atoms): 59 to 318 s each on 16 vCPUs (Intel Xeon)."]}